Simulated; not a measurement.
{"film": "amorphous In–Mg oxide (In:Mg = 5:1)", "defect": "an oxygen vacancy", "series": "Oxygen vacancies in amorphous In–Mg oxide (In:Mg = 5:1), from site to site", "method": "Plane-wave PAW DFT in our DFT code, at the one k-point (¼, ¼, ¼) and at the film's own fixed lattice. r²SCAN found the structures, with the middle of a smooth cutoff at 330 eV in the searches and then at 540 eV. HSE06, DD-PBE0 and HISS are single points at those structures, at 510 eV. DD-PBE0 has 1/ε∞ = 0.254 of exact exchange, by the film's calculated ε∞, and HISS is a double range-separated hybrid. An even number of electrons was relaxed without spin, and then tested for a lower magnetic state in r²SCAN, but in the hybrids only at saddles with a narrow gap. \"HSE06, relaxed\" is no single point, but has each structure converged again in HSE06. At each charge DFT relaxed starting structures about the site, and for a full shell that stayed there a learned potential proposed more. The lowest form at the site was taken, which needn't be the lowest in the cell. Where hops were searched, it then settled, step by step, into any lower minimum that it reaches with its electrons kept, either over less than 0.2 eV or, if that minimum is no hop away, by a way no higher than its lowest hop. Values are for the settled form unless they say otherwise. A vacancy lies at that O site of the perfect film which is left over when all O are matched to those by the least movement, so it can move while trapped electrons stay on some of the same metals. An ionised one often settles at another site, and its main level then includes that move. Annealing, which wasn't done, would let an ionised one find lower sites and the glass close up further about it, and so raise its levels. Where no other start held two electrons, some moved metals or an O by 1 to 3 Å to make room for them, and how fast such a form arises is unknown. A hop moves an O or H by over 1.5 Å to another site, or changes what an H is bonded to. It keeps any trapped electrons at every minimum and saddle on its way, and in r²SCAN has a barrier back of at least 0.15 eV. Its barrier is r²SCAN's highest saddle over the start, with no zero-point energy or correction for images. Where it has several, those within 0.1 eV of that one were tested too, and some lower ones, as where its prefactor is large. Its rate adds the waiting time over any of them that lengthens the wait by a quarter or more in some method. An untested one may still be the slowest. A rate is along that one way, and counts no time in any minimum but the start. A hop's end may fall further. A single hop may be undone, so these aren't the activation energies of diffusion. Climbing-image nudged elastic bands (NEBs) ran towards the likeliest neighbouring minima. A saddle was sought at each hump, and any that converged was relaxed down both sides, until saddles, or NEBs with no hump, joined the two ends, or a few rounds had run. The lowest hops found are given, with each sort of end in turn. Rates are from harmonic transition-state theory with quantum modes and no thermal expansion, times Skodje and Truhlar's tunnelling factor for a parabolic barrier. A prefactor is one saddle's rate divided by exp(−barrier/kT), so it includes the zero-point energy, which the barrier leaves out. Every method's rate has r²SCAN's prefactor, in which any other mode within 15 cm⁻¹ of zero counts as 15. The modes are the whole cell's, at the lower cutoff. Structures and charges are r²SCAN's. A metal counts as bonded to O and to H within 2.65 and 2.45 Å for In and 2.65 and 2.45 Å for Mg. A bond to O is broken or made if it passes that by 0.15 Å on both sides. Coordinates are in Å from the O, the vacant site, the H or the middle of two H.", "film's_making": "The film is modelled by 6 cubic and periodic cells of 145 atoms, with no surface and no hydrogen of their own. They're fully oxidised (In at +3, Mg at +2), so no cation dopes them, and they have no carriers. A learned potential cooled each from a melt, at 30 K/ps from 1,900 to 700 K, at no pressure. Its cations began mixed at random, and cells so small can't show whether they would separate. 2 more of this film's cells were dropped for beginning to crystallise. r²SCAN relaxed the cells to zero pressure, though a cube keeps a shear stress, mostly of 1 to 2 GPa, and aged them: it put a vacancy (neutral, and +2) or a proton at each O, or a hydride beside each metal atom, relaxed, undid that and relaxed again, and kept forms that were over 0.04 eV lower with no O–O or metal–metal bond. A wider search can still find lower ones. A sputtered or ALD film isn't made so, and its structure may differ.", "known_errors": "A random sample of defects was repeated, across some tens of amorphous oxides of In or Sn with various other cations. At the same structures, 55 r²SCAN barriers differed in VASP by 0.04 eV (root mean square; 5% of their mean). Against the RPA at the same structures, 227 barriers differed by 14% of their mean in r²SCAN, 8% in HSE06, 7% in DD-PBE0 and 18% in HISS (root mean squares). On average r²SCAN's were 7% lower, and HISS's 7% higher. The following tests are of the same methods in amorphous In–Ga–Zn oxides, and not in this film. At 34 sites r²SCAN's search was repeated with twice the effort and another seed. Of their 50 lowest barriers, 37 stayed within 0.05 eV. The rest moved by a median of 24%, and three several-fold, mostly as the defect began in another form. At the full cutoff and with opposite finite differences, 12 hops' r²SCAN prefactors moved by 0.08 of a decade (root mean square; 20%), but the harmonic approximation itself wasn't tested. Converged again in cells eight times as large, in r²SCAN at the lower cutoff, 61 barriers moved by 0.10 eV (root mean square; 12% of their mean), and most where the defect rearranges the film widely. Nine more had saddles whose filled level lay over r²SCAN's conduction edge or within 0.3 eV of it, and at least four of those ionised. Even with their electrons kept at the defect, the nine fell by 25% on average (17% in HSE06 at those structures), and two by over 75%. ", "lab_check": "Nothing that this method gives for defects in this film has been checked against measurements. Against six measured amorphous oxides with Sn or Mg, HSE06's gaps were on average 31% too narrow, and HISS's and DD-PBE0's 12 and 15% off (root mean squares). What follows is of the same method in oxides of In, Ga and Zn alone. We found no measured barrier or rate that is known to be this defect's, so these values are unchecked. Models of films' anneals and transistors' drift that were built on like calculations have missed their tests against measurements.", "cell": {"atoms": "In50 Mg10 O85", "side_Å": 12.32, "film's_density_g/cm³": 6.47}, "site": "cell 5, site 135 (In3Mg), an O that was chosen at random, apart from its cell's others", "charges": [{"charge": "+2", "start": {"vacant_O_site_in_the_perfect_film,_which_isn't_the_chosen_one": {"its_metals_(and_how_many_O_each_has)": "Mg at 2.02 Å (5 O), Mg at 2.04 Å (5 O), In at 2.08 Å (5 O), In at 2.23 Å (6 O)", "Bader_charge_e": -1.44, "electron's_potential_energy_over_the_mean_at_O_eV": 0.24}}, "search": "21 relaxations at neighbouring places, 71 NEBs and 67 saddles", "hops": [{"hop": "the vacancy moves", "saddles_on_the_way": 1, "film's_change": {"furthest_move": "O by 1.93 Å", "move_over_0.5_Å": "7 O, 1 Mg and 4 In", "bonds_broken": "9 In–O and 3 Mg–O", "bonds_made": "8 In–O and 5 Mg–O"}, "saddle": {"its_unstable_mode_moves_most": "O", "moving_O's_metals": "Mg at 1.95 Å (5 O), In at 2.13 Å (6 O), In at 2.18 Å (5 O), Mg at 2.57 Å (6 O)", "atoms_within_3.5_Å_of_the_moving_O_xyz": "O 0.00 0.00 0.00; Mg -1.46 -0.87 -0.97; In 1.97 0.08 0.80; In -0.52 2.06 -0.50; O 0.99 2.13 1.00; Mg -0.62 0.87 2.33; O -2.11 1.13 -1.52; O 1.12 -0.18 2.75; O -0.74 -2.85 -1.26; O -2.82 -1.59 0.29; O 2.45 -2.13 0.62; O 3.12 1.06 -0.71; O -1.57 -0.72 3.04", "imaginary_wavenumber_cm⁻¹": 135}, "end": {"metals_about_the_emptied_site": "In3Mg"}, "end_over_the_start_eV": {"r²SCAN": 0.68, "HSE06": 0.68, "DD-PBE0": 0.69, "HISS": 0.76, "HSE06, relaxed": 0.65}, "barrier_eV": {"r²SCAN": 0.89, "HSE06": 0.96, "DD-PBE0": 0.97, "HISS": 1.09, "HSE06, relaxed": 0.97}, "barrier's_range_across_methods": {"eV": 0.2, "percent_of_their_mean": 20}, "zero-point_change_eV": -0.04, "rates": {"100 °C": {"prefactor_THz": 38.0, "log10_of_the_rate_per_second": {"r²SCAN": 1.5, "HSE06": 0.6, "DD-PBE0": 0.5, "HISS": -1.1, "HSE06, relaxed": 0.5}, "range_in_decades": 2.6}, "250 °C": {"prefactor_THz": 34.0, "log10_of_the_rate_per_second": {"r²SCAN": 4.9, "HSE06": 4.2, "DD-PBE0": 4.2, "HISS": 3.1, "HSE06, relaxed": 4.2}, "range_in_decades": 1.9}, "400 °C": {"prefactor_THz": 32.0, "log10_of_the_rate_per_second": {"r²SCAN": 6.8, "HSE06": 6.3, "DD-PBE0": 6.3, "HISS": 5.4, "HSE06, relaxed": 6.3}, "range_in_decades": 1.5}}}, {"hop": "the vacancy moves", "saddles_on_the_way": 5, "at_the_highest": "a rearrangement on the way", "film's_change": {"furthest_move": "O by 1.84 Å", "move_over_0.5_Å": "15 O, 1 Mg and 7 In", "bonds_broken": "14 In–O and 4 Mg–O", "bonds_made": "11 In–O and 5 Mg–O"}, "saddle": {"its_unstable_mode_moves_most": "O", "moving_O's_metals": "In at 2.04 Å (5 O), In at 2.04 Å (6 O), In at 2.24 Å (6 O)", "atoms_within_3.5_Å_of_the_moving_O_xyz": "O 0.00 0.00 0.00; In -0.66 1.38 1.34; In -0.50 -1.36 -1.44; In 2.12 0.68 -0.28; O 1.41 1.06 1.89; O 1.81 -0.97 -1.60; O 0.98 2.42 -0.69; O -1.69 0.37 -2.31; In -1.04 -1.92 1.91; In -0.83 2.21 -1.71; O -1.80 -0.08 2.33; O -2.02 -2.15 -0.04; O 0.98 -2.38 1.53; O -1.90 2.63 0.03; In 2.31 -2.50 -0.19; O 0.42 -3.31 -0.94; In 2.00 -0.85 2.71", "imaginary_wavenumber_cm⁻¹": 68}, "end": {"metals_about_the_emptied_site": "In4"}, "end_over_the_start_eV": {"r²SCAN": 0.97, "HSE06": 0.75, "DD-PBE0": 0.75, "HISS": 0.53, "HSE06, relaxed": 0.77}, "barrier_eV": {"r²SCAN": 1.26, "HSE06": 1.18, "DD-PBE0": 1.19, "HISS": 1.14, "HSE06, relaxed": 1.2}, "barrier's_range_across_methods": {"eV": 0.12, "percent_of_their_mean": 10}, "zero-point_change_eV": 0.03, "other_saddles_that_slow_it": [{"over_r²SCAN's_highest_eV": {"r²SCAN": 0.0, "HSE06": 0.01, "DD-PBE0": 0.01, "HISS": 0.03}, "imaginary_wavenumber_cm⁻¹": 85, "zero-point_change_eV": 0.01, "prefactor_THz": {"100 °C": 1.5, "250 °C": 1.6, "400 °C": 1.7}}, {"over_r²SCAN's_highest_eV": {"r²SCAN": -0.01, "HSE06": 0.01, "DD-PBE0": 0.01, "HISS": 0.05}, "imaginary_wavenumber_cm⁻¹": 94, "zero-point_change_eV": 0.02, "prefactor_THz": {"100 °C": 1.1, "250 °C": 1.3, "400 °C": 1.3}}, {"over_r²SCAN's_highest_eV": {"r²SCAN": -0.04, "HSE06": 0.01, "DD-PBE0": 0.01, "HISS": 0.05}, "imaginary_wavenumber_cm⁻¹": 104, "zero-point_change_eV": 0.01, "prefactor_THz": {"100 °C": 1.9, "250 °C": 2.1, "400 °C": 2.2}}, {"over_r²SCAN's_highest_eV": {"r²SCAN": -0.05, "HSE06": -0.06, "DD-PBE0": -0.05, "HISS": -0.05}, "imaginary_wavenumber_cm⁻¹": 75, "zero-point_change_eV": 0.03, "prefactor_THz": {"100 °C": 0.25, "250 °C": 0.28, "400 °C": 0.3}}], "rates": {"100 °C": {"prefactor_THz": 0.41, "log10_of_the_rate_per_second": {"r²SCAN": -5.7, "HSE06": -4.7, "DD-PBE0": -4.8, "HISS": -4.4, "HSE06, relaxed": -5.1}, "range_in_decades": 1.3}, "250 °C": {"prefactor_THz": 0.47, "log10_of_the_rate_per_second": {"r²SCAN": -0.8, "HSE06": -0.1, "DD-PBE0": -0.2, "HISS": 0.1, "HSE06, relaxed": -0.4}, "range_in_decades": 0.9}, "400 °C": {"prefactor_THz": 0.51, "log10_of_the_rate_per_second": {"r²SCAN": 1.9, "HSE06": 2.4, "DD-PBE0": 2.4, "HISS": 2.6, "HSE06, relaxed": 2.2}, "range_in_decades": 0.7}}, "notes": ["Its rates count the other saddles given too, while the barrier and the prefactor beside them are those of r²SCAN's highest alone. A height over it is from single points at both saddles, as the search left them, with spin tested only at a narrow gap. Relaxed HSE06 takes HSE06's."]}, {"hop": "the vacancy moves", "saddles_on_the_way": 9, "film's_change": {"furthest_move": "O by 2.97 Å", "move_over_0.5_Å": "17 O and 4 In", "bonds_broken": "22 In–O and 4 Mg–O", "bonds_made": "18 In–O and 5 Mg–O"}, "saddle": {"its_unstable_mode_moves_most": "O", "moving_O's_metals": "In at 2.05 Å (4 O), In at 2.09 Å (6 O), In at 2.12 Å (5 O)", "atoms_within_3.5_Å_of_the_moving_O_xyz": "O 0.00 0.00 0.00; In 0.23 1.09 1.72; In 1.50 0.00 -1.45; In -1.77 -0.63 -0.98; O -0.49 -0.93 -2.58; O -1.57 -2.45 0.06; O 2.01 1.96 1.07; O -2.91 0.89 0.07; O 1.93 -2.09 -1.16; In 0.52 -3.06 0.11; O 1.42 2.10 -1.85; O 1.45 -0.11 2.80; Mg -1.87 -2.05 2.03; O -1.29 2.34 2.23", "imaginary_wavenumber_cm⁻¹": 70}, "end": {"metals_about_the_emptied_site": "In3Mg"}, "end_over_the_start_eV": {"r²SCAN": 0.64, "HSE06": 0.49, "DD-PBE0": 0.49, "HISS": 0.37, "HSE06, relaxed": 0.51}, "barrier_eV": {"r²SCAN": 1.57, "HSE06": 1.4, "DD-PBE0": 1.4, "HISS": 1.28, "HSE06, relaxed": 1.41}, "barrier's_range_across_methods": {"eV": 0.29, "percent_of_their_mean": 21}, "zero-point_change_eV": 0.07, "other_saddles_that_slow_it": [{"over_r²SCAN's_highest_eV": {"r²SCAN": -0.15, "HSE06": -0.09, "DD-PBE0": -0.09, "HISS": -0.03}, "imaginary_wavenumber_cm⁻¹": 143, "zero-point_change_eV": 0.06, "prefactor_THz": {"100 °C": 0.03, "250 °C": 0.038, "400 °C": 0.041}}, {"over_r²SCAN's_highest_eV": {"r²SCAN": -0.23, "HSE06": -0.16, "DD-PBE0": -0.16, "HISS": -0.09}, "imaginary_wavenumber_cm⁻¹": 117, "zero-point_change_eV": 0.06, "prefactor_THz": {"100 °C": 0.063, "250 °C": 0.079, "400 °C": 0.086}}], "rates": {"100 °C": {"prefactor_THz": 0.17, "log10_of_the_rate_per_second": {"r²SCAN": -10.0, "HSE06": -7.8, "DD-PBE0": -7.8, "HISS": -6.6, "HSE06, relaxed": -8.0}, "range_in_decades": 3.4}, "250 °C": {"prefactor_THz": 0.24, "log10_of_the_rate_per_second": {"r²SCAN": -3.9, "HSE06": -2.4, "DD-PBE0": -2.4, "HISS": -1.6, "HSE06, relaxed": -2.5}, "range_in_decades": 2.3}, "400 °C": {"prefactor_THz": 0.27, "log10_of_the_rate_per_second": {"r²SCAN": -0.5, "HSE06": 0.6, "DD-PBE0": 0.5, "HISS": 1.1, "HSE06, relaxed": 0.4}, "range_in_decades": 1.6}}, "notes": ["Its rates count the other saddles given too, while the barrier and the prefactor beside them are those of r²SCAN's highest alone. A height over it is from single points at both saddles, as the search left them, with spin tested only at a narrow gap. Relaxed HSE06 takes HSE06's."]}]}, {"charge": "0", "start": {"vacant_O_site_in_the_perfect_film": {"its_metals_(and_how_many_O_each_has)": "In at 2.04 Å (5 O), Mg at 2.06 Å (6 O), In at 2.10 Å (5 O), In at 2.25 Å (6 O)", "Bader_charge_e": -1.36, "electron's_potential_energy_over_the_mean_at_O_eV": 0.08}, "trapped_electrons": {"of_the_highest_filled_level": "In with 4 O has 18% (and gains 0.61 e), In with 4 O has 16% (and gains 0.47 e)", "closest_of_those_metals": "In–In at 2.98 Å, against 3.62 in the perfect film"}}, "search": "13 relaxations at neighbouring places, 11 NEBs and 15 saddles", "ionising": "It can give electrons to the conduction band. In r²SCAN the lowest such way found has its top 0.32 eV over the start. That is only an upper bound, and has no rate, since the band lies well over its true edge at this k-point.", "hops": "None with a converged saddle and its electrons trapped all the way was found within about 3.5 eV, which doesn't show that there is none.", "notes": ["The search went on past any minimum in which its electrons stayed on the same two metals, or in the same lone pair of a Sn, Sb or Ge, and counted that as its own site."]}], "note_on_the_runs": "A run of rough relaxations has up to four, with the time of all and the steps of the longest.", "run_times": ["rough r²SCAN relaxations of a search, in our DFT code, 11 runs (144 atoms): 58 to 902 s each on 4 vCPUs (AMD EPYC, Intel Xeon).", "rough r²SCAN bands, with their saddles and descents, in our DFT code, 82 runs (144 atoms): 101 to 4,910 s each on 4 vCPUs (AMD EPYC, Intel Xeon).", "r²SCAN saddle search and single point, in our DFT code, 4 runs (144 atoms): 172 to 861 s each on 8 vCPUs (AMD EPYC, Intel Xeon).", "single points in HSE06, DD-PBE0, HISS, with the search for lower states, in our DFT code, 5 runs (144 atoms): 529 to 1,057 s each on 16 vCPUs (AMD EPYC, Intel Xeon).", "HSE06 saddle search and single point, in our DFT code, 2 runs (144 atoms): 660 to 820 s each on 16 vCPUs (AMD EPYC, Intel Xeon).", "r²SCAN relaxation and single point, in our DFT code, 3 runs (144 atoms): 147 to 431 s each on 8 vCPUs (AMD EPYC, Intel Xeon).", "HSE06 relaxation and single point, in our DFT code, 3 runs (144 atoms): 414 to 534 s each on 16 vCPUs (AMD EPYC, Intel Xeon).", "the whole cell's rough r²SCAN force constants, by finite differences, in our DFT code, 2 runs (144 atoms): 2,349 s each on 16 vCPUs (AMD EPYC).", "the whole cell's rough r²SCAN force constants, by finite differences, in our DFT code, 10 runs (144 atoms): 133 to 152 s each on one H100.", "single points in HSE06, DD-PBE0, HISS, with the search for lower states, in our DFT code (144 atoms): 34 s on one H100.", "HSE06 saddle search and single point, in our DFT code (144 atoms): 24 s on one H100.", "single points in r²SCAN, HSE06, DD-PBE0, HISS, with the search for lower states, in our DFT code, 10 runs (144 atoms): 39 to 77 s each on one H100."]}